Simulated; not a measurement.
{"kind": "a ferroelectric domain wall in a random alloy", "material": "Al₀.₅₈₃Sc₀.₂₀₈B₀.₂₀₈N", "phase": "wurtzite (P6₃mc), whose non-polar parent has flat hexagonal layers. That phase is assumed, and needn't be the stable one, nor switch in practice", "condition": "on its own relaxed lattice", "wall": "180° wall on (11-20), the armchair inversion boundary", "method": "Plane-wave PAW DFT at 0 K, with no applied field and no zero-point energy, in the DFT code, whose builds are named with the runs below. The main method is r²SCAN+rVV10, on whose forces the structures were relaxed. The periodic cell has 240 sites and two walls, and is 24 Å long. The learned potential PET-MAD proposed some starts and steps.", "no_result": "On relaxing in r²SCAN+rVV10, even a single domain didn't stay polar throughout. In its two polarities, 1 and 0 of its 60 rows went nearly halfway to reversing, or further.", "run_times": ["r²SCAN+rVV10 relaxation of the unit cell, with starts or steps proposed by the learned potential PET-MAD, and its Berry phases (4 atoms): 26 s on 8 vCPUs (AMD EPYC).", "r²SCAN+rVV10 relaxations and elastic bands of a clean wall in the DFT code, with starts or steps proposed by the learned potential PET-MAD (60 atoms): 322 s on 8 vCPUs (AMD EPYC).", "r²SCAN+rVV10 single points, with a search for lower electronic states (60 atoms): 61 s on 8 vCPUs (AMD EPYC).", "r²SCAN+rVV10 relaxations of the alloy's two single domains, in the DFT code, with starts or steps proposed by the learned potential PET-MAD (240 atoms): 666 s on 16 vCPUs (AMD EPYC 9R45)."]}